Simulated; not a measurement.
{"series": "Paramagnetic defects on a site of Si in 3C-SiC, at the charge +1", "what_changes": "what is there (a small v is a vacancy)", "about": "These values are gathered from the members' own records, and the series may have further members that aren't given here. A pair of members is compared in the methods that have both. The methods disagree on it if two put it in opposite orders, each by more than any stated margin, and it's otherwise too close to tell if one is within that margin. Signs are counted likewise. A percentage is null where the mean size is within the margin. Agreement between methods doesn't show that they're right.", "quantities": [{"quantity": "the principal hyperfine coupling of ¹³C, for the shell and along the axis where it's largest in HSE06, in MHz", "methods_and_checks": ["These are calculated by DFT in VASP, in HSE06, a dielectric-dependent PBE0, r²SCAN and PBEsol, all at HSE06's static structure, with no spin–orbit coupling. Even in the hybrids, a small isotropic part can be off by tens of per cent or more for that reason, as each record's tests on radicals show. Each cell has one k-point. For the same spin density a coupling goes as 1/S. Against measured couplings, HSE06's median error in size was 7% for nuclei other than transition-metal guests' own, which passed our check, and 39% for those, which missed it: d³ and d⁵ ions were too small, and the d⁷ and d⁸ ions of Co, Ni and Cu too large."], "members": [{"member": "Ag_Si, S = 1", "note": "its own record has a further note", "HSE06": 58.0, "DD-PBE0": 52.7, "r²SCAN": 69.0}, {"member": "Au_Si, S = 1", "note": "another state is close; its own record has a further note", "HSE06": 47.7, "DD-PBE0": 43.6, "r²SCAN": 57.6}, {"member": "Cr_Si, S = 1/2", "note": "its own record has a further note; a core term was replaced from the other methods", "DD-PBE0": -27.2, "r²SCAN": -25.2}, {"member": "Cu_Si, S = 1", "note": "another state is close; its own record has a further note; the PAW file's error in its metal's a is large", "HSE06": 61.1, "DD-PBE0": 54.5, "r²SCAN": 64.1}, {"member": "Fe_Si, S = 1/2", "note": "another state is close; has opposed spins; its own record has a further note", "HSE06": -65.6, "DD-PBE0": -37.2, "r²SCAN": -31.4}, {"member": "Mg_Si, S = 3/2", "note": "its own record has a further note", "HSE06": 42.3, "DD-PBE0": 38.2, "r²SCAN": 49.2}, {"member": "Mn_Si, S = 1", "note": "has opposed spins; its own record has a further note", "DD-PBE0": -29.2, "r²SCAN": -26.3}, {"member": "Mo_Si, S = 1/2", "note": "its own record has a further note", "HSE06": -17.7, "DD-PBE0": -16.8}, {"member": "Ni_Si, S = 1/2", "note": "its own record has a further note; the PAW file's error in its metal's a is large", "HSE06": 122.0, "DD-PBE0": 111.0, "r²SCAN": 119.0}, {"member": "Pt_Si, S = 1/2", "note": "its own record has a further note; the PAW file's error in its metal's a is large", "HSE06": 33.1, "DD-PBE0": 30.0, "r²SCAN": 37.5}, {"member": "Ru_Si, S = 1/2", "note": "its own record has a further note", "HSE06": -15.2, "DD-PBE0": -13.9, "r²SCAN": -10.0}, {"member": "W_Si, S = 1/2", "note": "its own record has a further note; the PAW file's error in its metal's a is large", "HSE06": -17.7, "DD-PBE0": -16.7, "r²SCAN": -14.2}, {"member": "Zn_Si, S = 3/2", "note": "its own record has a further note", "HSE06": 37.2, "DD-PBE0": 33.0, "PBEsol": 24.2}, {"member": "v_Si, S = 1/2", "note": "has opposed spins; its own record has a further note; perhaps not the lowest state", "HSE06": 211.0, "DD-PBE0": 197.0, "r²SCAN": 265.0, "PBEsol": 154.0}]}, {"quantity": "the principal hyperfine coupling of ²⁹Si, for the shell and along the axis where it's largest in HSE06, in MHz", "methods_and_checks": ["These are calculated by DFT in VASP, in HSE06, a dielectric-dependent PBE0, r²SCAN and PBEsol, all at HSE06's static structure, with no spin–orbit coupling. Even in the hybrids, a small isotropic part can be off by tens of per cent or more for that reason, as each record's tests on radicals show. Each cell has one k-point. For the same spin density a coupling goes as 1/S. Against measured couplings, HSE06's median error in size was 7% for nuclei other than transition-metal guests' own, which passed our check, and 39% for those, which missed it: d³ and d⁵ ions were too small, and the d⁷ and d⁸ ions of Co, Ni and Cu too large."], "members": [{"member": "Ag_Si, S = 1", "note": "its own record has a further note", "HSE06": 10.4, "DD-PBE0": 9.09, "r²SCAN": 9.52, "PBEsol": 6.46}, {"member": "Au_Si, S = 1", "note": "another state is close; its own record has a further note", "HSE06": 8.57, "DD-PBE0": 7.58, "r²SCAN": 8.16, "PBEsol": 5.53}, {"member": "Cr_Si, S = 1/2", "note": "its own record has a further note; a core term was replaced from the other methods", "HSE06": -27.1, "DD-PBE0": -28.1, "r²SCAN": -32.2, "PBEsol": -32.2}, {"member": "Cu_Si, S = 1", "note": "another state is close; its own record has a further note; the PAW file's error in its metal's a is large", "HSE06": 9.47, "DD-PBE0": 8.13, "r²SCAN": 8.55, "PBEsol": 5.89}, {"member": "Fe_Si, S = 1/2", "note": "another state is close; has opposed spins; its own record has a further note", "HSE06": -32.5, "DD-PBE0": -29.8, "r²SCAN": -32.1}, {"member": "Mg_Si, S = 3/2", "note": "its own record has a further note", "HSE06": 9.18, "DD-PBE0": 8.2, "r²SCAN": 8.55, "PBEsol": 5.79}, {"member": "Mn_Si, S = 1", "note": "has opposed spins; its own record has a further note", "HSE06": -17.4, "DD-PBE0": -16.4, "r²SCAN": -17.5}, {"member": "Mo_Si, S = 1/2", "note": "its own record has a further note", "HSE06": -42.6, "DD-PBE0": -44.0, "r²SCAN": -47.2, "PBEsol": -47.7}, {"member": "Ni_Si, S = 1/2", "note": "its own record has a further note; the PAW file's error in its metal's a is large", "DD-PBE0": -15.7, "r²SCAN": -16.3, "PBEsol": -15.5}, {"member": "Pt_Si, S = 1/2", "note": "its own record has a further note; the PAW file's error in its metal's a is large", "HSE06": -8.46, "DD-PBE0": -8.61, "r²SCAN": -9.51, "PBEsol": -6.96}, {"member": "Ru_Si, S = 1/2", "note": "its own record has a further note", "HSE06": -44.0, "DD-PBE0": -44.3, "r²SCAN": -47.3, "PBEsol": -41.2}, {"member": "W_Si, S = 1/2", "note": "its own record has a further note; the PAW file's error in its metal's a is large", "HSE06": -50.9, "DD-PBE0": -52.3, "r²SCAN": -55.0, "PBEsol": -43.8}, {"member": "Zn_Si, S = 3/2", "note": "its own record has a further note", "HSE06": 8.46, "DD-PBE0": 7.44, "r²SCAN": 7.58, "PBEsol": 4.82}, {"member": "v_Si, S = 1/2", "note": "has opposed spins; its own record has a further note; perhaps not the lowest state", "HSE06": 30.6, "DD-PBE0": 26.8, "r²SCAN": 31.6, "PBEsol": 17.5}]}]}